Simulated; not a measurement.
{"material": "I4₁/amd TbAsO₄(100) on P6₃mc CdSe(10-10)", "family": "junctions of semiconductors and insulators", "design": {"substrate": "CdSe", "film": "TbAsO4", "fit": 1}, "method": "One abrupt interface between two stoichiometric slabs in vacuum, at 0 K, with the film strained to the substrate. Indices are on the axes of each space group's standard setting. Each crystal was relaxed beforehand in r²SCAN+rVV10 in VASP. The learned potential PET-MAD ranked its faces and endings, and with D3 chose the arrangement, and but for magnetic metals and some other magnets set the film's thinning and inner displacements and each slab's far face, which DFT holds as they are. r²SCAN+rVV10 in our DFT code (PAW, 480 eV, dipole correction) relaxed up to 6 Å on each side of the interface, and the same atoms of each slab alone, for up to three pairs of endings. The values are those of the pair with the highest work of separation less the cost of its two cuts, which is the potential's less what the bare slabs gain in DFT. Band edges are those of the unstrained bulk crystals in HSE06, plus any spin–orbit shift from r²SCAN in VASP, lined up by the atoms' potentials in each slab's middle, and followed to the interface along any field there.", "check_against_measurements": {"summary": "The valence offsets were compared with published measurements on 103 pairs, whatever face was measured, and the conduction offsets on 40, many of them derived from measured gaps. They were 0.91 and 0.93 eV off (root mean square). Half of the valence offsets were within 0.38 eV, but 19 missed by over 1 eV, and the worst by 3.9 eV. Sorted afterwards, those with a face that is said to be made neutral by a partly filled plane, or with a warning of a field, did no better than predicting no change, and those with a gap of over 6 eV were about 1.2 eV off. The work and the dipole are unchecked. About a fifth of the library was added after this comparison: most of its magnets, ordered alloys and semimetals, every crystal of over 24 atoms, and those with Pr, Nd or a noble gas.", "properties": {"valence offset": {"bar": "missed, with a mean error in a change of 0.92 eV, against a bar of 0.35 and 1.76 for predicting no change", "least_change_taken_as_resolved": "0.95 eV"}, "conduction offset": {"bar": "missed, with a mean error in a change of 0.70 eV, against a bar of 0.35 and 1.42 for predicting no change", "least_change_taken_as_resolved": "0.95 eV"}}}, "known_limit": "Where our DFT code holds a lanthanide's 4f shell in the core, it uses pslibrary's PAW files with an added f projector. That projector was set by agreement with VASP, so a repeat in VASP isn't wholly independent.", "warnings": ["The 4f electrons of Tb are held in the core, as for a trivalent atom, by pslibrary's PAW files with an added f projector that was set by agreement with VASP.", "Nothing tests how far the two crystals would react in time, or whether this interface could be grown. Other faces, endings or oxygen contents can give very different values."], "caution": "Some of these results are doubtful; see the notes after them.", "substrate": {"formula": "CdSe", "space_group": "P6_3mc", "lattice_lengths_A": [4.328, 4.328, 7.049], "face": "(10-10)", "cells_in_the_ending": 1, "outer_planes_before_relaxing": "CdSe, CdSe at 1.2 Å", "on_the_relaxed_bare_face": "each element's outermost atom lies at a depth of 0.0 Å for Se and 0.8 Å for Cd", "hse06_gap_eV": 1.46, "r2scan_rvv10_gap_without_spin_orbit_coupling_eV": 1.08, "spin_orbit_coupling_included": true, "bare_ionisation_energy_eV": 6.23, "bare_electron_affinity_eV": 4.77}, "film": {"formula": "TbAsO4", "space_group": "I4_1/amd", "lattice_lengths_A": [7.066, 7.066, 6.319], "face": "(100)", "cells_in_the_ending": 1, "outer_planes_before_relaxing": "O₂, Tb₂As₂O₄ at 1.3 Å, O₂ at 2.6 Å", "on_the_relaxed_bare_face": "each element's outermost atom lies at a depth of 0.0 Å for O, 1.2 Å for As and 1.3 Å for Tb", "note": "The lattice lengths are the unstrained crystal's, and the bare levels the strained film's.", "hse06_gap_eV": 6.0, "r2scan_rvv10_gap_without_spin_orbit_coupling_eV": 4.71, "spin_orbit_coupling_included": true, "bare_ionisation_energy_eV": 8.95, "bare_electron_affinity_eV": 2.95}, "fit": "2 cells of TbAsO₄(100) on 3 of CdSe(10-10), with [010] along [0001], in 91.5 Å² and 216 atoms; the film is strained by +2.8% and −0.2% in the plane and −0.8% along its normal", "values": {"valence_offset_eV": -3.48, "conduction_offset_eV": 1.06, "work_of_separation_J_per_m2": 0.37, "shortest_distance_across_A": 2.37, "interface_dipole_eV": -0.76, "alignment": "straddling (type I), with the lower conduction edge in CdSe and the higher valence edge in CdSe"}, "standard_errors": {}, "definitions": {"valence_offset_eV": "The film's valence edge less the substrate's.", "conduction_offset_eV": "The film's conduction edge less the substrate's.", "work_of_separation_J_per_m2": "The energy to part the interface into two relaxed slabs, with the film still strained.", "shortest_distance_across_A": "The shortest distance between an atom of the substrate and one of the film.", "interface_dipole_eV": "How far joining raises the film's levels against the substrate's, from where a common vacuum level puts them."}, "search": ["the learned potential PET-MAD, with D3's dispersion, relaxed 32 placings, and has a work of separation of 0.34 J/m² for this one", "CdSe ends, before relaxing and in one cell of its face, in CdSe, CdSe at 1.2 Å", "TbAsO₄ ends, before relaxing and in one cell of its face, in O₂, Tb₂As₂O₄ at 1.3 Å, O₂ at 2.6 Å", "the potential has no spin, and was given Y in place of Tb"], "other_endings": [], "bonding": "shortest distance across 2.37 Å (O–Cd, the film's atom first); contacts within 1.17 times their covalent radii and 0.7 Å of both atoms' shortest: O–Cd 2.2 per nm² at 2.37–2.40 Å, Tb–Se 2.2 per nm² at 3.13–3.36 Å", "structure": {"cell_A": [[0.0, 7.049, 0.0], [-12.985, 0.0, 0.0], [0.0, 0.0, 56.0]], "symbols": "Cd Se Cd Se Cd Se Cd Se Cd Se Cd Se Cd Se Cd Se Cd Se Cd Se Cd Se Cd Se Cd Se Cd Se Cd Se Cd Se Cd Se Cd Se Cd Se Cd Se Cd Se Cd Se Cd Se Cd Se Cd Se Cd Se Cd Se Cd Se Cd Se Cd Se Cd Se Cd Se Cd Se Cd Se Cd Se Cd Se O O Tb Tb As As O O O O O O O O Tb Tb As As O O O O O O O O Tb Tb As As O O O O O O O O Tb Tb As As O O O O O O O O Tb Tb As As O O O O O O O O Tb Tb As As O O O O O O O O Tb Tb As As O O O O O O O O Tb Tb As As O O O O O O O O Tb Tb As As O O O O O O O O Tb Tb As As O O O O O O O O Tb Tb As As O O O O O O O O Tb Tb As As O O O O O O", "substrate_atoms": 72, "positions_from_the_learned_potential_A": [[-6.49, 6.54, 7.82], [-6.49, 4.15, 6.98], [-8.66, 3.52, 8.33], [-8.66, 0.8, 8.45], [-4.33, 7.0, 10.97], [-4.33, 4.35, 10.89], [-6.49, 3.52, 12.16], [-6.49, 0.87, 12.16], [-6.49, 7.05, 14.66], [-6.49, 4.39, 14.66], [-8.66, 3.52, 15.91], [-8.66, 0.87, 15.91], [-4.33, 7.05, 18.41], [-4.33, 4.39, 18.41], [-6.49, 3.52, 19.66], [-6.49, 0.87, 19.66], [-6.49, 7.05, 22.16], [-6.49, 4.39, 22.16], [-8.66, 3.32, 23.23], [-8.66, 0.74, 23.57], [-4.29, 6.9, 25.77], [-4.37, 4.23, 25.96], [-6.65, 2.99, 26.4], [-6.2, 0.7, 27.42], [-2.16, 6.54, 7.82], [-2.16, 4.15, 6.98], [-4.33, 3.52, 8.33], [-4.33, 0.8, 8.45], [-12.98, 7.0, 10.97], [-0.0, 4.35, 10.89], [-2.16, 3.52, 12.16], [-2.16, 0.87, 12.16], [-2.16, 7.05, 14.66], [-2.16, 4.39, 14.66], [-4.33, 3.52, 15.91], [-4.33, 0.87, 15.91], [-0.0, 7.05, 18.41], [-0.0, 4.39, 18.41], [-2.16, 3.52, 19.66], [-2.16, 0.87, 19.66], [-2.16, 7.05, 22.16], [-2.16, 4.39, 22.16], [-4.32, 3.51, 23.41], [-4.35, 0.86, 23.34], [-0.02, 6.84, 25.61], [-12.98, 4.21, 26.01], [-2.23, 3.09, 27.09], [-2.09, 0.51, 26.86], [-10.82, 6.54, 7.82], [-10.82, 4.15, 6.98], [-12.99, 3.52, 8.33], [-12.98, 0.8, 8.45], [-8.66, 7.0, 10.97], [-8.66, 4.35, 10.89], [-10.82, 3.52, 12.16], [-10.82, 0.87, 12.16], [-10.82, 7.05, 14.66], [-10.82, 4.39, 14.66], [-12.99, 3.52, 15.91], [-12.99, 0.87, 15.91], [-8.66, 7.05, 18.41], [-8.66, 4.39, 18.41], [-10.82, 3.52, 19.66], [-10.82, 0.87, 19.66], [-10.82, 7.05, 22.16], [-10.82, 4.39, 22.16], [-0.01, 3.55, 23.44], [-12.97, 0.91, 23.27], [-8.69, 6.86, 27.21], [-8.66, 4.46, 25.75], [-10.67, 3.03, 26.42], [-11.16, 0.68, 27.29], [-5.29, 1.63, 49.02], [-6.01, 5.15, 49.02], [-1.48, 5.16, 47.7], [-3.33, 1.63, 47.7], [-12.97, 1.63, 47.85], [-4.82, 5.16, 47.85], [-1.15, 0.37, 47.85], [-3.66, 6.42, 47.86], [-1.15, 2.89, 47.85], [-3.65, 3.9, 47.85], [-5.88, 5.16, 46.48], [-5.42, 1.63, 46.48], [-2.08, 5.16, 45.55], [-2.73, 1.63, 45.55], [-4.85, 1.63, 44.29], [-12.94, 5.16, 44.29], [-3.22, 5.16, 44.29], [-1.59, 1.63, 44.29], [-4.32, 3.87, 44.29], [-0.49, 2.92, 44.29], [-4.32, 6.44, 44.28], [-0.49, 0.35, 44.29], [-2.68, 1.63, 43.0], [-2.12, 5.16, 43.0], [-5.37, 1.64, 42.08], [-5.93, 5.15, 42.08], [-1.59, 5.16, 40.79], [-3.22, 1.63, 40.79], [-12.96, 1.63, 40.79], [-4.83, 5.16, 40.79], [-1.06, 0.33, 40.79], [-3.75, 6.46, 40.79], [-1.06, 2.93, 40.79], [-3.74, 3.86, 40.79], [-5.93, 5.16, 39.5], [-5.37, 1.63, 39.5], [-2.12, 5.16, 38.58], [-2.68, 1.63, 38.58], [-4.83, 1.63, 37.29], [-12.96, 5.16, 37.29], [-3.22, 5.16, 37.28], [-1.59, 1.63, 37.29], [-4.31, 3.86, 37.29], [-0.5, 2.93, 37.29], [-4.31, 6.45, 37.28], [-0.49, 0.34, 37.28], [-2.68, 1.63, 35.99], [-2.12, 5.16, 35.99], [-5.37, 1.64, 35.07], [-5.93, 5.15, 35.07], [-1.6, 5.15, 33.8], [-3.21, 1.63, 33.82], [-12.96, 1.63, 33.78], [-4.82, 5.16, 33.81], [-1.06, 0.34, 33.79], [-3.72, 6.44, 33.78], [-1.07, 2.91, 33.77], [-3.72, 3.88, 33.77], [-5.96, 5.17, 32.54], [-5.31, 1.67, 32.54], [-2.14, 5.16, 31.54], [-2.64, 1.59, 31.64], [-4.77, 1.65, 30.36], [-0.07, 5.18, 30.36], [-3.23, 5.12, 30.21], [-1.56, 1.71, 30.33], [-4.46, 3.94, 30.27], [-0.34, 2.9, 30.32], [-4.3, 6.45, 30.18], [-0.51, 0.37, 30.2], [-2.76, 2.06, 29.2], [-2.07, 4.93, 29.0], [-11.79, 1.63, 49.02], [-12.5, 5.15, 49.02], [-7.97, 5.16, 47.7], [-9.82, 1.63, 47.7], [-6.48, 1.63, 47.85], [-11.31, 5.16, 47.85], [-7.64, 0.37, 47.85], [-10.15, 6.42, 47.86], [-7.64, 2.89, 47.85], [-10.15, 3.9, 47.85], [-12.37, 5.16, 46.48], [-11.91, 1.63, 46.48], [-8.57, 5.16, 45.55], [-9.22, 1.63, 45.55], [-11.34, 1.63, 44.29], [-6.45, 5.16, 44.29], [-9.71, 5.16, 44.29], [-8.08, 1.63, 44.29], [-10.81, 3.87, 44.29], [-6.98, 2.92, 44.29], [-10.81, 6.44, 44.28], [-6.98, 0.35, 44.29], [-9.18, 1.63, 43.0], [-8.61, 5.16, 43.0], [-11.86, 1.64, 42.08], [-12.42, 5.15, 42.08], [-8.08, 5.16, 40.79], [-9.71, 1.63, 40.79], [-6.46, 1.63, 40.79], [-11.33, 5.16, 40.79], [-7.55, 0.33, 40.79], [-10.24, 6.46, 40.79], [-7.56, 2.93, 40.79], [-10.23, 3.86, 40.79], [-12.42, 5.16, 39.5], [-11.86, 1.63, 39.5], [-8.61, 5.16, 38.58], [-9.18, 1.63, 38.58], [-11.33, 1.63, 37.29], [-6.46, 5.16, 37.29], [-9.71, 5.16, 37.28], [-8.08, 1.63, 37.29], [-10.8, 3.86, 37.29], [-6.99, 2.93, 37.29], [-10.8, 6.45, 37.28], [-6.99, 0.34, 37.28], [-9.18, 1.63, 35.99], [-8.61, 5.16, 35.99], [-11.86, 1.64, 35.07], [-12.42, 5.15, 35.07], [-8.09, 5.16, 33.81], [-9.72, 1.64, 33.82], [-6.46, 1.64, 33.79], [-11.33, 5.15, 33.79], [-7.57, 0.35, 33.76], [-10.22, 6.44, 33.76], [-7.57, 2.92, 33.78], [-10.22, 3.87, 33.79], [-12.46, 5.13, 32.52], [-11.83, 1.62, 32.51], [-8.64, 5.07, 31.57], [-9.2, 1.75, 31.62], [-11.22, 1.62, 30.3], [-6.5, 5.22, 30.43], [-9.72, 5.18, 30.26], [-8.02, 1.67, 30.38], [-10.84, 3.91, 30.06], [-6.89, 2.95, 30.28], [-10.88, 6.42, 30.39], [-6.91, 0.39, 30.57], [-9.08, 1.57, 29.09], [-8.55, 5.36, 29.05]], "relaxed_positions_A": [[-6.49, 6.54, 7.82], [-6.49, 4.15, 6.98], [-8.66, 3.52, 8.33], [-8.66, 0.8, 8.45], [-4.33, 7.0, 10.97], [-4.33, 4.35, 10.89], [-6.49, 3.52, 12.16], [-6.49, 0.87, 12.16], [-6.49, 7.05, 14.66], [-6.49, 4.39, 14.66], [-8.66, 3.52, 15.91], [-8.66, 0.87, 15.91], [-4.33, 7.05, 18.41], [-4.33, 4.39, 18.41], [-6.49, 3.52, 19.66], [-6.49, 0.87, 19.66], [-6.49, 7.05, 22.16], [-6.49, 4.39, 22.16], [-8.66, 3.29, 23.2], [-8.65, 0.73, 23.61], [-4.31, 6.85, 25.75], [-4.4, 4.19, 26.0], [-6.68, 2.93, 26.43], [-6.19, 0.63, 27.45], [-2.16, 6.54, 7.82], [-2.16, 4.15, 6.98], [-4.33, 3.52, 8.33], [-4.33, 0.8, 8.45], [-12.98, 7.0, 10.97], [-0.0, 4.35, 10.89], [-2.16, 3.52, 12.16], [-2.16, 0.87, 12.16], [-2.16, 7.05, 14.66], [-2.16, 4.39, 14.66], [-4.33, 3.52, 15.91], [-4.33, 0.87, 15.91], [0.0, 7.05, 18.41], [0.0, 4.39, 18.41], [-2.16, 3.52, 19.66], [-2.16, 0.87, 19.66], [-2.16, 7.05, 22.16], [-2.16, 4.39, 22.16], [-4.33, 3.51, 23.41], [-4.34, 0.86, 23.35], [-0.03, 6.8, 25.58], [-12.97, 4.18, 26.05], [-2.23, 3.03, 27.01], [-2.1, 0.44, 26.87], [-10.82, 6.54, 7.82], [-10.82, 4.15, 6.98], [-12.99, 3.52, 8.33], [-12.98, 0.8, 8.45], [-8.66, 7.0, 10.97], [-8.66, 4.35, 10.89], [-10.82, 3.52, 12.16], [-10.82, 0.87, 12.16], [-10.82, 7.05, 14.66], [-10.82, 4.39, 14.66], [-12.99, 3.52, 15.91], [-12.99, 0.87, 15.91], [-8.66, 7.05, 18.41], [-8.66, 4.39, 18.41], [-10.82, 3.52, 19.66], [-10.82, 0.87, 19.66], [-10.82, 7.05, 22.16], [-10.82, 4.39, 22.16], [-0.01, 3.56, 23.44], [-12.97, 0.91, 23.27], [-8.7, 6.84, 27.14], [-8.65, 4.41, 25.74], [-10.66, 2.98, 26.44], [-11.18, 0.63, 27.29], [-5.29, 1.65, 48.99], [-6.01, 5.17, 48.99], [-1.48, 5.18, 47.68], [-3.33, 1.65, 47.68], [-12.97, 1.65, 47.82], [-4.82, 5.18, 47.83], [-1.15, 0.39, 47.83], [-3.66, 6.44, 47.83], [-1.15, 2.91, 47.83], [-3.65, 3.92, 47.83], [-5.88, 5.18, 46.46], [-5.42, 1.65, 46.45], [-2.08, 5.18, 45.52], [-2.73, 1.65, 45.52], [-4.85, 1.65, 44.27], [-12.94, 5.18, 44.27], [-3.22, 5.18, 44.26], [-1.59, 1.65, 44.26], [-4.32, 3.89, 44.27], [-0.49, 2.94, 44.27], [-4.32, 6.46, 44.26], [-0.49, 0.37, 44.26], [-2.68, 1.65, 42.98], [-2.12, 5.18, 42.98], [-5.37, 1.66, 42.06], [-5.93, 5.17, 42.06], [-1.59, 5.18, 40.77], [-3.22, 1.65, 40.77], [-12.96, 1.65, 40.76], [-4.83, 5.18, 40.77], [-1.06, 0.35, 40.77], [-3.75, 6.48, 40.77], [-1.06, 2.95, 40.76], [-3.74, 3.88, 40.76], [-5.93, 5.18, 39.47], [-5.36, 1.65, 39.47], [-2.12, 5.18, 38.55], [-2.68, 1.65, 38.55], [-4.83, 1.65, 37.26], [-12.96, 5.18, 37.26], [-3.22, 5.18, 37.26], [-1.59, 1.65, 37.26], [-4.31, 3.88, 37.26], [-0.5, 2.95, 37.27], [-4.31, 6.47, 37.26], [-0.49, 0.36, 37.26], [-2.68, 1.65, 35.97], [-2.12, 5.18, 35.97], [-5.37, 1.66, 35.05], [-5.93, 5.17, 35.05], [-1.6, 5.17, 33.75], [-3.21, 1.65, 33.78], [-12.95, 1.65, 33.75], [-4.83, 5.18, 33.77], [-1.06, 0.36, 33.77], [-3.73, 6.46, 33.76], [-1.07, 2.93, 33.75], [-3.72, 3.9, 33.75], [-5.97, 5.2, 32.51], [-5.3, 1.7, 32.52], [-2.14, 5.19, 31.52], [-2.63, 1.62, 31.6], [-4.78, 1.69, 30.31], [-0.05, 5.21, 30.3], [-3.21, 5.16, 30.18], [-1.56, 1.74, 30.28], [-4.45, 3.98, 30.24], [-0.33, 2.93, 30.29], [-4.29, 6.49, 30.16], [-0.5, 0.41, 30.18], [-2.75, 2.09, 29.15], [-2.06, 4.97, 28.98], [-11.79, 1.65, 48.99], [-12.5, 5.17, 48.99], [-7.97, 5.18, 47.68], [-9.82, 1.65, 47.68], [-6.48, 1.65, 47.82], [-11.31, 5.18, 47.83], [-7.64, 0.39, 47.83], [-10.15, 6.44, 47.83], [-7.64, 2.91, 47.83], [-10.15, 3.92, 47.83], [-12.37, 5.18, 46.46], [-11.91, 1.65, 46.45], [-8.57, 5.18, 45.52], [-9.22, 1.65, 45.52], [-11.34, 1.65, 44.27], [-6.45, 5.18, 44.27], [-9.71, 5.18, 44.26], [-8.08, 1.65, 44.26], [-10.81, 3.89, 44.27], [-6.98, 2.94, 44.27], [-10.81, 6.46, 44.26], [-6.98, 0.37, 44.26], [-9.18, 1.65, 42.98], [-8.61, 5.18, 42.98], [-11.86, 1.66, 42.06], [-12.42, 5.17, 42.06], [-8.08, 5.18, 40.77], [-9.71, 1.65, 40.77], [-6.46, 1.65, 40.76], [-11.33, 5.18, 40.77], [-7.55, 0.35, 40.77], [-10.24, 6.48, 40.77], [-7.55, 2.95, 40.76], [-10.23, 3.88, 40.76], [-12.42, 5.18, 39.47], [-11.86, 1.65, 39.47], [-8.61, 5.18, 38.55], [-9.18, 1.65, 38.55], [-11.33, 1.65, 37.26], [-6.46, 5.18, 37.26], [-9.71, 5.18, 37.26], [-8.08, 1.65, 37.26], [-10.8, 3.88, 37.26], [-6.99, 2.95, 37.27], [-10.8, 6.47, 37.26], [-6.99, 0.36, 37.26], [-9.18, 1.65, 35.97], [-8.61, 5.18, 35.97], [-11.86, 1.66, 35.05], [-12.42, 5.17, 35.05], [-8.09, 5.18, 33.76], [-9.72, 1.66, 33.77], [-6.46, 1.66, 33.76], [-11.33, 5.17, 33.76], [-7.57, 0.38, 33.74], [-10.22, 6.45, 33.74], [-7.56, 2.94, 33.76], [-10.23, 3.89, 33.76], [-12.47, 5.15, 32.49], [-11.82, 1.63, 32.48], [-8.63, 5.07, 31.54], [-9.2, 1.8, 31.57], [-11.22, 1.65, 30.24], [-6.49, 5.26, 30.35], [-9.71, 5.21, 30.23], [-8.02, 1.71, 30.33], [-10.84, 3.94, 30.0], [-6.89, 2.98, 30.22], [-10.86, 6.45, 30.39], [-6.92, 0.43, 30.58], [-9.08, 1.6, 29.04], [-8.55, 5.4, 29.02]], "largest_force_eV_per_A": 0.075}, "notes_on_the_results": {"warnings": ["In the slab of TbAsO₄, the elements' potentials have shifted from the bulk's by amounts that differ by 0.29 eV, and their mean places its edges.", "The joined cell has rearranged, moving an atom of Cd in CdSe by 1.3 Å, and another search could end elsewhere."]}, "run_times": ["structure search with the learned potential PET-MAD and D3 (216 atoms): 443 s on 16 vCPUs (Intel Xeon).", "r²SCAN+rVV10 potentials and edges of a bulk crystal in our DFT code, 2 runs (4 to 12 atoms): 6 to 10 s each on 16 vCPUs (AMD EPYC).", "HSE06 band edges of a bulk crystal in our DFT code (4 atoms): 26 s on 16 vCPUs (Intel Xeon).", "HSE06 band edges of a bulk crystal in our DFT code (12 atoms): 72 s on 16 vCPUs (AMD EPYC).", "r²SCAN+rVV10 relaxation of a slab in our DFT code, 3 runs (72 to 216 atoms): 91 to 1,481 s each on 16 vCPUs (AMD EPYC, Intel Xeon).", "r²SCAN+rVV10 single point of a slab in our DFT code, 3 runs (72 to 216 atoms): 127 to 488 s each on 16 vCPUs (Intel Xeon)."]}